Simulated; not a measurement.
{"formula": "Tc2O2F3", "space_group": "C2/c", "property": "effective masses", "method": {"name": "r²SCAN without spin–orbit coupling or phonons, as the bare bands' conductivity masses, averaged over each edge's carriers at 300 K", "program": "The DFT code and BoltzTraP2 26.3.1"}, "notes": ["A carrier's mass is the harmonic mean over directions.", "The distance to the next band is the least at one k-point, among the states within 0.1 eV of the edge.", "The moments are held in their order, which a real crystal may have lost at 300 K. Another order, even of nearly the same energy, can halve or double a heavy mass.", "The remaining notes are on the crystal's structure and ground state.", "r²SCAN can choose the wrong magnetic order, or give one to a crystal that really has none."], "caution": "Some of these results are doubtful; see the notes after them.", "structure": {"cell": {"a": 12.449, "b": 5.001, "c": 5.491, "beta": 108.63}, "sites": [["Tc", "8f", 0.1604, 0.2461, 0.3237], ["O", "8f", 0.1984, 0.069, 0.661], ["F", "4e", 0, 0.0983, 0.25], ["F", "8f", 0.104, 0.4287, 0.9763]], "relaxed_in": "r²SCAN", "starting_structure": "a guess, made by putting other elements into another crystal's structure, and relaxing or resizing it with learned potentials"}, "values": {"electron_mass_mₑ": 4.5, "electron_masses_by_direction_mₑ": {"at 26° from c": 3.0, "along b": 5.7, "at 18° from [101]": 6.6}, "electron_density_of_states_mass_mₑ": 3.8, "effective_density_of_conduction_states_at_300_K_per_cm3": 1.9e+20, "distance_to_the_next_conduction_band_of_its_spin_eV": 0.0, "hole_mass_mₑ": 2.8, "hole_masses_by_direction_mₑ": {"along c": 1.4, "along b": 2.9, "normal to the bc plane": 48}, "hole_density_of_states_mass_mₑ": 7.9, "effective_density_of_valence_states_at_300_K_per_cm3": 5.6e+20, "distance_to_the_next_valence_band_of_its_spin_eV": 0.0}, "ground_state": {"method": "r²SCAN", "program": "dft", "energy_above_hull_meV_per_atom": 0, "magnetic_order": "antiferromagnetic"}, "notes_on_the_results": {"notes": ["HSE06 puts a band edge in another valley, so the masses may differ from these.", "The gap of these bands, 0.47 eV, is well under HSE06's, 1.19, so their edges may be other states than the real ones, or have other shapes.", "The magnetic cell is twice as large as the crystal's primitive cell. That folds the bands, so the next band can be the same one, brought from another wavevector.", "The remaining notes are on the crystal's structure and ground state.", "Without a U, the gap in r²SCAN of a compound with moments on an open d shell can be several times too narrow."], "on_the_method": {"known_error": "We have no test on magnets or on bands as narrow as its electrons', whose masses depend strongly on the functional, and whose real carriers often hop as small polarons."}}, "run_times": {"this_property": ["r²SCAN single point with band energies, 7 runs (28 atoms, 120 k-points, spin-polarised): from 11 s (bands at 1 k-point) to 3.7 min (bands at 261 k-points) on 16 vCPUs, summing to 12 min.", "BoltzTraP2, band interpolation and Boltzmann transport (28 atoms, 16 bands, 609 irreducible k-points): 30 s on 4 vCPUs (AMD EPYC).", "Together these used 3.2 vCPU-hours."]}}